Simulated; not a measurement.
{"formula": "LaRhPdP2", "space_group": "P4/nmm", "property": "Bader charges", "method": {"name": "r²SCAN, with Bader's analysis of the density", "program": "our DFT code", "known_error": "In our tests on over 100 crystals, our DFT code's and VASP's mean charges of an element differed by 0.01 e in the median, and by about 0.3 e at most, in perchlorates, where our DFT code's match a calculation with all the electrons."}, "notes": ["Sites are numbered by element in the order of the structure's list, and are given only where an element's atoms differ by 0.05 e or more.", "A Bader charge is not an oxidation state: in a salt it's usually smaller, and in an alloy it also counts how the atoms share the space.", "Our own script averages the atoms' charges, and gives any maximum of the density on a bond between two like atoms of a non-metal or metalloid to those atoms.", "Electrons between the atoms, as in an electride, count as an atom's unless the density has a maximum there."], "values": {"mean_charges_e": {"La": 1.63, "Rh": -0.39, "Pd": -0.26, "P": -0.49}, "charges_of_unlike_sites_e": {"P1": -0.35, "P2": -0.62}, "mean_basin_volumes_Å3": {"La": 19.9, "Rh": 16.6, "Pd": 17.5, "P": 16.7}}, "structure": {"origin_choice": 2, "cell": {"a": 4.27, "c": 9.58}, "sites": [["La", "2c", 0.25, 0.25, 0.2555], ["Rh", "2c", 0.25, 0.25, 0.6054], ["Pd", "2a", 0.75, 0.25, 0], ["P", "2b", 0.75, 0.25, 0.5], ["P", "2c", 0.25, 0.25, 0.8563]], "relaxed_in": "r²SCAN", "starting_structure": "a guess, made by putting other elements into another crystal's structure, and relaxing or resizing it with learned potentials"}, "ground_state": {"method": "r²SCAN", "program": "our DFT code", "energy_above_hull_meV_per_atom": 0, "magnetic_order": "none"}, "run_times": {"this_property": ["Our DFT code, r²SCAN single point with Bader charges (10 atoms, 512 k-points): 24 s on 4 vCPUs (AMD EPYC)."]}}